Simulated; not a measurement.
{"series": "Thermal ALD from CoCl2 and AlH3(N(CH3)3)", "what_changes": "the film or its face", "about": "These values are gathered from the members' own records, and the series may have further members that aren't given here. A pair of members is compared in the methods that have both. The methods disagree on it if two put it in opposite orders, each by more than any stated margin, and it's otherwise too close to tell if one is within that margin. Signs are counted likewise. A percentage is null where the mean size is within the margin. Agreement between methods doesn't show that they're right.", "quantities": [{"quantity": "the lowest temperature at which the film grows, limited or not, in K", "methods_and_checks": ["Our own mean-field simulations of thermal ALD on one face of the film, every 25 °C from 50 to 650 °C, with rate constants from plane-wave DFT: rev-vdW-DF2's structures and vibrations, and each functional's single points. Doses are 10 Pa of the precursor for 2 s and 100 Pa of each co-reactant for 10 s. optB88-vdW is close kin to rev-vdW-DF2, and RPBE has no dispersion, which can give a molecule a false barrier to landing. The model has only the film's own surface and buries free carbon only where a quantity says so, so it can miss the decomposition that ends a real window. It assumes that by-products never return, so that an uphill cycle can run, that a dose of Si or B limits itself, and that just one layer of a compound film can react in a cycle, and mixes freely. It also assumes that H and a co-reactant's own species don't crowd the precursor's, though in DFT's layers they do. Many windows rest on that, so a note gives rev-vdW-DF2's value with shared crowding where it differs. Each cycle has its own list of steps, whose choice can change a carbon-bearing precursor's growth hundreds of times, and decide whether there is any. A full layer can jam, since a step's products need their whole size in it, which can give a false lack of growth. Growth can be very sensitive to those sizes: making one residue 7% smaller cut one cycle's a hundredfold, and giving fragments that differ only in H their own sizes, in place of one, moved some onsets by over 200 K, in several functionals alike. Growth counts as the film's where it's near its composition, the precursor doesn't go on depositing with its residues, and no one foreign solid stays favoured, with over one atom a nm² of its foreign elements on the face, through all the doses (in unlimited growth, the precursor's) of the last cycle, or of most of the last ones where they swing. One usually is after some dose, so a real film may be impure. Growth doesn't count as self-limited where a longer dose of the precursor, or of a co-reactant with Al or Zn, was found to raise the deposit steeply, to several layers. All four functionals put every checked deposition from a halide, a carbonyl or RuO4 too far uphill, by about half of its enthalpy's mean size, so a lack of growth, or etching, may be false even where they agree. This model missed our pass mark against published processes (70% of each outcome right, and temperatures within 50 K, better than guessing their median and 75% in order). So did an earlier version, whose cases guided its changes. It ran at its own doses, on flat faces, and is fitted to no case, but wasn't built blind to any. Growth counted, self-limited or not, at any temperature that the paper tried, unless one foreign solid stayed favoured. The figures are rev-vdW-DF2's. Its new cases are too few for a pass. Of 6 processes that grew the metal, it grew it in 3, but all of those are just old cases with one more dose. In 6 that grew an oxide or a nitride, it grew no metal, but nothing else either. For 7 precursors, its temperatures of decomposition were a mean 219 K from the published ones (42% of the absolute temperature; +162 K with its sign), or 120 K (23%; +40 K) if their carbon can become graphite, against 85 K for guessing their median. Many of the published ones are only upper bounds, and one is disputed. On the old cases, which are no test of the changes, it grew the metal in 19 of the 24 that did (RPBE in 4, and rev-vdW-DF2 in 2 if every adsorbate crowds every other), and wrongly in 3 of the 11 that didn't. It was off by 78 K (16%; +58 K) in 18 lowest reported temperatures of growth, against 47 K for guessing, and by 267 K (50%; +255 K) in 8 of decomposition, or 126 K (24%; +37 K) with graphite, against 86 K. Temperatures outside 50 to 650 °C count as those ends, and without graphite 9 of the 15 precursors didn't decompose below 650 °C. Most of the processes that grew the metal burn the ligands of Ru, Rh or Ir, and none confirms the model's growth from a chloride, or of a silicide or an aluminide. The model also missed our pass mark on published processes for Co, Cu, Ni, Pt, W and four nitrides, with no silicide or aluminide among them. They were listed beforehand, but the model was then changed after runs on closely related cycles, and a few weren't calculated. In rev-vdW-DF2 it grew the metal in 13 of 15 that did (7 if every adsorbate crowds every other, and 4 in RPBE), though two of those were only a Cu precursor's own decomposition. The count stayed at 13 until more of nitrogen's steps were added, which made it 14, but that came after these results had been seen, so the gain is no test. It grew the metal in just 2 of 12 more that had been set aside as poorer tests. It grew a conducting nitride in 2 of 10 that did, and only from 450 °C. Of 28 that gave an oxide, another nitride or nothing, it wrongly grew the conductor in 11 (4 with that crowding), and nothing in 14. With O₂ or O₃ as the only co-reactant, all 12 processes of Co, Cu, Ni and W really gave oxides, but it gave the metal in 7. It was off by a mean 122 K (23% of the absolute temperature; +89 K with its sign) in 11 lowest reported temperatures of growth, most of all on the nitrides, against 79 K for guessing their median. In 11 temperatures of decomposition, many only bounds and none on Cu or Ni, it was off by 264 K (51%; +264 K), or 135 K (26%; +84 K) with graphite, against 66 K. Those figures count as 650 °C the 2 that didn't grow below that, and the 7 that didn't decompose (1 with graphite)."], "members": [{"member": "Co(0001)", "note": "None up to 923 K in rev-vdW-DF2, r²SCAN+rVV10 and optB88-vdW. With shared crowding, 548 K. The cycles already deposit from 323 K in rev-vdW-DF2 (solid AlN), 323 K in r²SCAN+rVV10 (solid AlCl3) and 323 K in RPBE (solid AlCl3), and only the favouring of that solid keeps this from counting. How much of it would form wasn't calculated. For this halide the functionals may err downhill. rev-vdW-DF2's enthalpy of 1/2 [CoCl2]2(g) → Co(s) + Cl2(g) at 25 °C is 0.99 eV, 40% under ωB97M-V's 1.66 (which uses the metal's measured sublimation), and optB88-vdW's is near it. So their growth, above all by the precursor alone, may be false or begin too cold. No calculated solid limits how fast AlHCl2 can leave, so that volatility is assumed. AlCl or AlCl3 leaves as fast as its vapour pressure in the model allows at 50 and 175 to 250 °C in rev-vdW-DF2; 50 and 300 to 375 °C in r²SCAN+rVV10; 150 to 225 °C in optB88-vdW; 100 °C in RPBE. That rate is an upper bound, and the pressure can be several powers of ten off, so any etching, onset or end of growth there is unsure. In rev-vdW-DF2 CoCl2's dose is over 10,000 times its vapour pressure at 50 to 225 °C, so it would probably just condense there. The model doesn't let it, so any growth there may be false. At 175 to 200 °C in rev-vdW-DF2; 50 and 250 °C in r²SCAN+rVV10; 150 to 175 °C in optB88-vdW the cycles don't settle, but swing, and their mean is given. Such swings need the model's uniform layer, and may not be real. Near or below the simulated amounts of C*, DFT's layers rebuild the face or react, so their saturation is unsure, and a real face may go on reacting.", "RPBE": 348.0}, {"member": "CoAl(110)", "note": "None up to 923 K in rev-vdW-DF2 and r²SCAN+rVV10. Perhaps lower in RPBE. For this halide the functionals may err downhill. rev-vdW-DF2's enthalpy of 1/2 [CoCl2]2(g) → Co(s) + Cl2(g) at 25 °C is 0.99 eV, 40% under ωB97M-V's 1.66 (which uses the metal's measured sublimation), and optB88-vdW's is near it. So their growth, above all by the precursor alone, may be false or begin too cold. Any metal from the precursor by itself grows at this compound face's rates, though it would soon cover the face, so such growth may be false. AlCl or AlCl3 leaves as fast as its vapour pressure in the model allows at 50 °C in rev-vdW-DF2; 75 °C in r²SCAN+rVV10; 50, 100 and 175 to 200 °C in optB88-vdW. That rate is an upper bound, and the pressure can be several powers of ten off, so any etching, onset or end of growth there is unsure. In rev-vdW-DF2 CoCl2's dose is over 10,000 times its vapour pressure at 50 to 225 °C, so it would probably just condense there. The model doesn't let it, so any growth there may be false. At 50 and 125 °C in optB88-vdW; 100 °C in RPBE the cycles don't settle, but swing, and their mean is given. Such swings need the model's uniform layer, and may not be real. In rev-vdW-DF2 at 100 to 400 °C a dose converts or removes nearly all of the main solid in the one layer within reach, so with a deeper reach it might go on.", "optB88-vdW": 373.0, "RPBE": 323.0}]}, {"quantity": "the lowest temperature at which the precursor by itself goes on depositing its metal, or a carbide, nitride, oxide or phosphide of it, in K", "methods_and_checks": ["Our own mean-field simulations of thermal ALD on one face of the film, every 25 °C from 50 to 650 °C, with rate constants from plane-wave DFT: rev-vdW-DF2's structures and vibrations, and each functional's single points. Doses are 10 Pa of the precursor for 2 s and 100 Pa of each co-reactant for 10 s. optB88-vdW is close kin to rev-vdW-DF2, and RPBE has no dispersion, which can give a molecule a false barrier to landing. The model has only the film's own surface and buries free carbon only where a quantity says so, so it can miss the decomposition that ends a real window. It assumes that by-products never return, so that an uphill cycle can run, that a dose of Si or B limits itself, and that just one layer of a compound film can react in a cycle, and mixes freely. It also assumes that H and a co-reactant's own species don't crowd the precursor's, though in DFT's layers they do. Many windows rest on that, so a note gives rev-vdW-DF2's value with shared crowding where it differs. Each cycle has its own list of steps, whose choice can change a carbon-bearing precursor's growth hundreds of times, and decide whether there is any. A full layer can jam, since a step's products need their whole size in it, which can give a false lack of growth. Growth can be very sensitive to those sizes: making one residue 7% smaller cut one cycle's a hundredfold, and giving fragments that differ only in H their own sizes, in place of one, moved some onsets by over 200 K, in several functionals alike. Growth counts as the film's where it's near its composition, the precursor doesn't go on depositing with its residues, and no one foreign solid stays favoured, with over one atom a nm² of its foreign elements on the face, through all the doses (in unlimited growth, the precursor's) of the last cycle, or of most of the last ones where they swing. One usually is after some dose, so a real film may be impure. Growth doesn't count as self-limited where a longer dose of the precursor, or of a co-reactant with Al or Zn, was found to raise the deposit steeply, to several layers. All four functionals put every checked deposition from a halide, a carbonyl or RuO4 too far uphill, by about half of its enthalpy's mean size, so a lack of growth, or etching, may be false even where they agree. This model missed our pass mark against published processes (70% of each outcome right, and temperatures within 50 K, better than guessing their median and 75% in order). So did an earlier version, whose cases guided its changes. It ran at its own doses, on flat faces, and is fitted to no case, but wasn't built blind to any. Growth counted, self-limited or not, at any temperature that the paper tried, unless one foreign solid stayed favoured. The figures are rev-vdW-DF2's. Its new cases are too few for a pass. Of 6 processes that grew the metal, it grew it in 3, but all of those are just old cases with one more dose. In 6 that grew an oxide or a nitride, it grew no metal, but nothing else either. For 7 precursors, its temperatures of decomposition were a mean 219 K from the published ones (42% of the absolute temperature; +162 K with its sign), or 120 K (23%; +40 K) if their carbon can become graphite, against 85 K for guessing their median. Many of the published ones are only upper bounds, and one is disputed. On the old cases, which are no test of the changes, it grew the metal in 19 of the 24 that did (RPBE in 4, and rev-vdW-DF2 in 2 if every adsorbate crowds every other), and wrongly in 3 of the 11 that didn't. It was off by 78 K (16%; +58 K) in 18 lowest reported temperatures of growth, against 47 K for guessing, and by 267 K (50%; +255 K) in 8 of decomposition, or 126 K (24%; +37 K) with graphite, against 86 K. Temperatures outside 50 to 650 °C count as those ends, and without graphite 9 of the 15 precursors didn't decompose below 650 °C. Most of the processes that grew the metal burn the ligands of Ru, Rh or Ir, and none confirms the model's growth from a chloride, or of a silicide or an aluminide. The model also missed our pass mark on published processes for Co, Cu, Ni, Pt, W and four nitrides, with no silicide or aluminide among them. They were listed beforehand, but the model was then changed after runs on closely related cycles, and a few weren't calculated. In rev-vdW-DF2 it grew the metal in 13 of 15 that did (7 if every adsorbate crowds every other, and 4 in RPBE), though two of those were only a Cu precursor's own decomposition. The count stayed at 13 until more of nitrogen's steps were added, which made it 14, but that came after these results had been seen, so the gain is no test. It grew the metal in just 2 of 12 more that had been set aside as poorer tests. It grew a conducting nitride in 2 of 10 that did, and only from 450 °C. Of 28 that gave an oxide, another nitride or nothing, it wrongly grew the conductor in 11 (4 with that crowding), and nothing in 14. With O₂ or O₃ as the only co-reactant, all 12 processes of Co, Cu, Ni and W really gave oxides, but it gave the metal in 7. It was off by a mean 122 K (23% of the absolute temperature; +89 K with its sign) in 11 lowest reported temperatures of growth, most of all on the nitrides, against 79 K for guessing their median. In 11 temperatures of decomposition, many only bounds and none on Cu or Ni, it was off by 264 K (51%; +264 K), or 135 K (26%; +84 K) with graphite, against 66 K. Those figures count as 650 °C the 2 that didn't grow below that, and the 7 that didn't decompose (1 with graphite)."], "members": [{"member": "Co(0001)", "note": "None up to 923 K in r²SCAN+rVV10 and RPBE. For this halide the functionals may err downhill. rev-vdW-DF2's enthalpy of 1/2 [CoCl2]2(g) → Co(s) + Cl2(g) at 25 °C is 0.99 eV, 40% under ωB97M-V's 1.66 (which uses the metal's measured sublimation), and optB88-vdW's is near it. So their growth, above all by the precursor alone, may be false or begin too cold. In rev-vdW-DF2 CoCl2's dose is over 10,000 times its vapour pressure at 50 to 225 °C, so it would probably just condense there. The model doesn't let it, so any growth there may be false.", "rev-vdW-DF2": 573.0, "optB88-vdW": 623.0}, {"member": "CoAl(110)", "note": "None up to 923 K in r²SCAN+rVV10 and RPBE. For this halide the functionals may err downhill. rev-vdW-DF2's enthalpy of 1/2 [CoCl2]2(g) → Co(s) + Cl2(g) at 25 °C is 0.99 eV, 40% under ωB97M-V's 1.66 (which uses the metal's measured sublimation), and optB88-vdW's is near it. So their growth, above all by the precursor alone, may be false or begin too cold. Any metal from the precursor by itself grows at this compound face's rates, though it would soon cover the face, so such growth may be false. In rev-vdW-DF2 CoCl2's dose is over 10,000 times its vapour pressure at 50 to 225 °C, so it would probably just condense there. The model doesn't let it, so any growth there may be false.", "rev-vdW-DF2": 573.0, "optB88-vdW": 598.0}], "agreement": {"margin": 25.0, "optB88-vdW against rev-vdW-DF2": {"on_each_member's_sign": {"agree": 2, "disagree": 0}, "on_each_pair's_order": {"agree": 0, "disagree": 0, "too_close_to_tell": 1}, "mean_difference": 37.5, "mean_absolute_difference_as_percent_of_the_mean_size": 6.5, "mean_absolute_difference_in_changes_between_members_as_percent_of_their_mean_size": null}}}, {"quantity": "the width of the film's window of self-limited growth up to 400 °C, in K (25 for each temperature in it)", "methods_and_checks": ["Our own mean-field simulations of thermal ALD on one face of the film, every 25 °C from 50 to 650 °C, with rate constants from plane-wave DFT: rev-vdW-DF2's structures and vibrations, and each functional's single points. Doses are 10 Pa of the precursor for 2 s and 100 Pa of each co-reactant for 10 s. optB88-vdW is close kin to rev-vdW-DF2, and RPBE has no dispersion, which can give a molecule a false barrier to landing. The model has only the film's own surface and buries free carbon only where a quantity says so, so it can miss the decomposition that ends a real window. It assumes that by-products never return, so that an uphill cycle can run, that a dose of Si or B limits itself, and that just one layer of a compound film can react in a cycle, and mixes freely. It also assumes that H and a co-reactant's own species don't crowd the precursor's, though in DFT's layers they do. Many windows rest on that, so a note gives rev-vdW-DF2's value with shared crowding where it differs. Each cycle has its own list of steps, whose choice can change a carbon-bearing precursor's growth hundreds of times, and decide whether there is any. A full layer can jam, since a step's products need their whole size in it, which can give a false lack of growth. Growth can be very sensitive to those sizes: making one residue 7% smaller cut one cycle's a hundredfold, and giving fragments that differ only in H their own sizes, in place of one, moved some onsets by over 200 K, in several functionals alike. Growth counts as the film's where it's near its composition, the precursor doesn't go on depositing with its residues, and no one foreign solid stays favoured, with over one atom a nm² of its foreign elements on the face, through all the doses (in unlimited growth, the precursor's) of the last cycle, or of most of the last ones where they swing. One usually is after some dose, so a real film may be impure. Growth doesn't count as self-limited where a longer dose of the precursor, or of a co-reactant with Al or Zn, was found to raise the deposit steeply, to several layers. All four functionals put every checked deposition from a halide, a carbonyl or RuO4 too far uphill, by about half of its enthalpy's mean size, so a lack of growth, or etching, may be false even where they agree. This model missed our pass mark against published processes (70% of each outcome right, and temperatures within 50 K, better than guessing their median and 75% in order). So did an earlier version, whose cases guided its changes. It ran at its own doses, on flat faces, and is fitted to no case, but wasn't built blind to any. Growth counted, self-limited or not, at any temperature that the paper tried, unless one foreign solid stayed favoured. The figures are rev-vdW-DF2's. Its new cases are too few for a pass. Of 6 processes that grew the metal, it grew it in 3, but all of those are just old cases with one more dose. In 6 that grew an oxide or a nitride, it grew no metal, but nothing else either. For 7 precursors, its temperatures of decomposition were a mean 219 K from the published ones (42% of the absolute temperature; +162 K with its sign), or 120 K (23%; +40 K) if their carbon can become graphite, against 85 K for guessing their median. Many of the published ones are only upper bounds, and one is disputed. On the old cases, which are no test of the changes, it grew the metal in 19 of the 24 that did (RPBE in 4, and rev-vdW-DF2 in 2 if every adsorbate crowds every other), and wrongly in 3 of the 11 that didn't. It was off by 78 K (16%; +58 K) in 18 lowest reported temperatures of growth, against 47 K for guessing, and by 267 K (50%; +255 K) in 8 of decomposition, or 126 K (24%; +37 K) with graphite, against 86 K. Temperatures outside 50 to 650 °C count as those ends, and without graphite 9 of the 15 precursors didn't decompose below 650 °C. Most of the processes that grew the metal burn the ligands of Ru, Rh or Ir, and none confirms the model's growth from a chloride, or of a silicide or an aluminide. The model also missed our pass mark on published processes for Co, Cu, Ni, Pt, W and four nitrides, with no silicide or aluminide among them. They were listed beforehand, but the model was then changed after runs on closely related cycles, and a few weren't calculated. In rev-vdW-DF2 it grew the metal in 13 of 15 that did (7 if every adsorbate crowds every other, and 4 in RPBE), though two of those were only a Cu precursor's own decomposition. The count stayed at 13 until more of nitrogen's steps were added, which made it 14, but that came after these results had been seen, so the gain is no test. It grew the metal in just 2 of 12 more that had been set aside as poorer tests. It grew a conducting nitride in 2 of 10 that did, and only from 450 °C. Of 28 that gave an oxide, another nitride or nothing, it wrongly grew the conductor in 11 (4 with that crowding), and nothing in 14. With O₂ or O₃ as the only co-reactant, all 12 processes of Co, Cu, Ni and W really gave oxides, but it gave the metal in 7. It was off by a mean 122 K (23% of the absolute temperature; +89 K with its sign) in 11 lowest reported temperatures of growth, most of all on the nitrides, against 79 K for guessing their median. In 11 temperatures of decomposition, many only bounds and none on Cu or Ni, it was off by 264 K (51%; +264 K), or 135 K (26%; +84 K) with graphite, against 66 K. Those figures count as 650 °C the 2 that didn't grow below that, and the 7 that didn't decompose (1 with graphite)."], "members": [{"member": "Co(0001)", "note": "With shared crowding, 125 K. For this halide the functionals may err downhill. rev-vdW-DF2's enthalpy of 1/2 [CoCl2]2(g) → Co(s) + Cl2(g) at 25 °C is 0.99 eV, 40% under ωB97M-V's 1.66 (which uses the metal's measured sublimation), and optB88-vdW's is near it. So their growth, above all by the precursor alone, may be false or begin too cold. No calculated solid limits how fast AlHCl2 can leave, so that volatility is assumed. AlCl or AlCl3 leaves as fast as its vapour pressure in the model allows at 50 and 175 to 250 °C in rev-vdW-DF2; 50 and 300 to 375 °C in r²SCAN+rVV10; 150 to 225 °C in optB88-vdW; 100 °C in RPBE. That rate is an upper bound, and the pressure can be several powers of ten off, so any etching, onset or end of growth there is unsure. In rev-vdW-DF2 CoCl2's dose is over 10,000 times its vapour pressure at 50 to 225 °C, so it would probably just condense there. The model doesn't let it, so any growth there may be false. At 175 to 200 °C in rev-vdW-DF2; 50 and 250 °C in r²SCAN+rVV10; 150 to 175 °C in optB88-vdW the cycles don't settle, but swing, and their mean is given. Such swings need the model's uniform layer, and may not be real. Near or below the simulated amounts of C*, DFT's layers rebuild the face or react, so their saturation is unsure, and a real face may go on reacting.", "rev-vdW-DF2": 0.0, "r²SCAN+rVV10": 0.0, "optB88-vdW": 0.0, "RPBE": 0.0}, {"member": "CoAl(110)", "note": "For this halide the functionals may err downhill. rev-vdW-DF2's enthalpy of 1/2 [CoCl2]2(g) → Co(s) + Cl2(g) at 25 °C is 0.99 eV, 40% under ωB97M-V's 1.66 (which uses the metal's measured sublimation), and optB88-vdW's is near it. So their growth, above all by the precursor alone, may be false or begin too cold. Any metal from the precursor by itself grows at this compound face's rates, though it would soon cover the face, so such growth may be false. AlCl or AlCl3 leaves as fast as its vapour pressure in the model allows at 50 °C in rev-vdW-DF2; 75 °C in r²SCAN+rVV10; 50, 100 and 175 to 200 °C in optB88-vdW. That rate is an upper bound, and the pressure can be several powers of ten off, so any etching, onset or end of growth there is unsure. In rev-vdW-DF2 CoCl2's dose is over 10,000 times its vapour pressure at 50 to 225 °C, so it would probably just condense there. The model doesn't let it, so any growth there may be false. At 50 and 125 °C in optB88-vdW; 100 °C in RPBE the cycles don't settle, but swing, and their mean is given. Such swings need the model's uniform layer, and may not be real. In rev-vdW-DF2 at 100 to 400 °C a dose converts or removes nearly all of the main solid in the one layer within reach, so with a deeper reach it might go on.", "rev-vdW-DF2": 0.0, "r²SCAN+rVV10": 0.0, "optB88-vdW": 0.0, "RPBE": 0.0}], "agreement": {"margin": 25.0, "all methods but RPBE": {"on_each_member's_sign": {"agree": 0, "disagree": 0, "too_close_to_tell": 2}, "on_each_pair's_order": {"agree": 0, "disagree": 0, "too_close_to_tell": 1}}, "all methods": {"on_each_member's_sign": {"agree": 0, "disagree": 0, "too_close_to_tell": 2}, "on_each_pair's_order": {"agree": 0, "disagree": 0, "too_close_to_tell": 1}}, "r²SCAN+rVV10 against rev-vdW-DF2": {"on_each_member's_sign": {"agree": 0, "disagree": 0, "too_close_to_tell": 2}, "on_each_pair's_order": {"agree": 0, "disagree": 0, "too_close_to_tell": 1}, "mean_difference": 0.0, "mean_absolute_difference_as_percent_of_the_mean_size": null, "mean_absolute_difference_in_changes_between_members_as_percent_of_their_mean_size": null}, "optB88-vdW against rev-vdW-DF2": {"on_each_member's_sign": {"agree": 0, "disagree": 0, "too_close_to_tell": 2}, "on_each_pair's_order": {"agree": 0, "disagree": 0, "too_close_to_tell": 1}, "mean_difference": 0.0, "mean_absolute_difference_as_percent_of_the_mean_size": null, "mean_absolute_difference_in_changes_between_members_as_percent_of_their_mean_size": null}, "RPBE against rev-vdW-DF2": {"on_each_member's_sign": {"agree": 0, "disagree": 0, "too_close_to_tell": 2}, "on_each_pair's_order": {"agree": 0, "disagree": 0, "too_close_to_tell": 1}, "mean_difference": 0.0, "mean_absolute_difference_as_percent_of_the_mean_size": null, "mean_absolute_difference_in_changes_between_members_as_percent_of_their_mean_size": null}}}]}